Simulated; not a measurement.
{"formula": "Nb5Ru10AlB4", "space_group": "P4/m", "property": "Bader charges", "method": {"name": "r²SCAN, with Bader's analysis of the density", "program": "our DFT code", "known_error": "In our tests on over 100 crystals, our DFT code's and VASP's mean charges of an element differed by 0.01 e in the median, and by about 0.3 e at most, in perchlorates, where our DFT code's match a calculation with all the electrons."}, "notes": ["Sites are numbered by element in the order of the structure's list, and are given only where an element's atoms differ by 0.05 e or more.", "A Bader charge is not an oxidation state: in a salt it's usually smaller, and in an alloy it also counts how the atoms share the space.", "Our own script averages the atoms' charges, and gives any maximum of the density on a bond between two like atoms of a non-metal or metalloid to those atoms.", "Electrons between the atoms, as in an electride, count as an atom's unless the density has a maximum there."], "structure": {"cell": {"a": 9.315, "c": 2.999}, "sites": [["Nb", "1a", 0, 0, 0], ["Nb", "4j", 0.1803, 0.3264, 0], ["Ru", "2f", 0, 0.5, 0.5], ["Ru", "4k", 0.0718, 0.7809, 0.5], ["Ru", "4k", 0.2857, 0.5701, 0.5], ["Al", "1c", 0.5, 0.5, 0], ["B", "4j", 0.1287, 0.6171, 0]], "relaxed_in": "r²SCAN", "starting_structure": "a guess, made by putting other elements into another crystal's structure, and relaxing or resizing it with learned potentials"}, "values": {"mean_charges_e": {"Nb": 1.35, "Ru": -0.76, "Al": 1.95, "B": -0.27}, "charges_of_unlike_sites_e": {"Nb1": 1.24, "Nb2": 1.38, "Ru1": -0.45, "Ru2": -0.72, "Ru3": -0.96}, "mean_basin_volumes_Å3": {"Nb": 12.7, "Ru": 16.2, "Al": 5.4, "B": 7.2}}, "ground_state": {"method": "r²SCAN", "program": "our DFT code", "energy_above_hull_meV_per_atom": 0, "magnetic_order": "none"}, "run_times": {"this_property": ["Our DFT code, r²SCAN single point with Bader charges (20 atoms, 352 k-points): 26 s on 16 vCPUs (AMD EPYC)."]}}